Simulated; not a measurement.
{"reaction": "Mo(CH2CHCH2)Cp(CO)2 + AlH3 → MoHCp(CO)2 + AlH2(CH2CHCH2)", "what": "Exchange of ligands in the gas: CH2CHCH2 on Mo changes places with H on the Al of AlH3.", "abbreviations": {"Cp": "cyclopentadienyl, C5H5", "CH2CHCH2": "allyl"}, "about": "One reaction of two uncharged molecules in the gas. The first is a precursor for atomic layer or chemical vapour deposition, a fragment of one or the product of its earlier exchanges, and the other a co-reactant, etchant, by-product or radical that it may meet. Such reactions run where doses overlap, and are only analogues of those on a surface. The reaction was listed by rule, so the same pair may react faster in another way, and its molecules may never have been made. Each is taken as a monomer, though some, such as BH3 and many of Al's, dimerise. Formulas show which atoms are joined, and no multiple bonds.", "method": {"program": "PySCF 2.15.1, in Gaussian basis sets with density fitting. Elements beyond Kr have scalar-relativistic core potentials, and lighter ones no relativity.", "search": "The learned potential OrbMol-v2 searched each molecule's shapes, conformers and spins. It sought the path from random guesses with the bonds half made, and by drawing the free molecules together, and followed each saddle down on both sides. Isomers of one complex are taken to interconvert freely.", "structures": "The lowest few forms of each molecule and the lowest path's saddles were relaxed in ωB97X-D3(BJ), in def2-TZVP with def2-SVP on C and H. So were that path's intermediates, and the reactants' complex and the deepest one where the potential binds them by over 34 kJ/mol, in one whole spin. That functional also gave the harmonic vibrations (by finite differences), the dipoles, the Mayer bond orders and the Hirshfeld charges, whose free atoms are spherical, spin-restricted Hartree–Fock ones.", "energies": "Single points on those structures in def2-TZVPD, with no counterpoise correction. ωB97M-V is the main method, and each molecule has the spin that is lowest in it. Open shells are unrestricted, and so is a singlet saddle, pair's complex or molecule with a partly filled d shell, where ωB97X-D3(BJ) finds that lower. Those states were tested for stability only in that functional, from which the others start. The d⁰ molecules of Cr, Ru and Os were tested too, unless a doubt says otherwise, but are taken as open shells only where all four functionals prefer that by 8 kJ/mol or more, since exact exchange favours it. Other singlet molecules are restricted and untested. r²SCAN has no exact exchange, and usually puts barriers too low. Spin–orbit coupling is left out, but for the levels of free O, OH and halogen atoms, which are from separate first-order PBE0 runs in our DFT code.", "thermal_terms": "Ideal gases at 1 bar, of rigid rotors with unscaled harmonic vibrations, each in one conformer. The entropy of modes under about 100 cm⁻¹ is damped by Grimme's formula. All the methods share these terms.", "rates": "Transition-state theory from the free reactants over each saddle, with Eckart's tunnelling. That is in series with their meeting, as hard spheres 5 Å across, and with the products' parting, by detailed balance with such a meeting (or for a single product, with its falling apart at kT/h). They're forward rates, in the limit of high pressure, with any complex in a steady state. An error of 10 kJ/mol changes one eightfold at 300 °C. The shared entropies' error can be tenfold too, and isn't in the spread."}, "known_errors": ["Against measurements on small molecules, ωB97M-V missed three of our five marks. Its reaction enthalpies are off by 7 kJ/mol on average (8%) in 27 cases with no transition metal, which passed, and by 20 (24%) in 14 with one, which missed. Its 16 rates of abstraction are off threefold on average, which passed. Its 12 other rates are off twentyfold, and their changes between like cases by 106%, which missed. The worst are its only two of transition metals: Ti(NMe2)4 with NH3 is ten million times too slow, for no known reason, and Fe(CO)4 with H2, which changes spin, 20,000 times too fast. Its 20 activation energies are off by 7 kJ/mol (42%), which missed. In that order CCSD(T), which lacks that Ti case, is off by 6%, 16%, elevenfold, eightfold and 21%. Four more cases have no calculated rate. Nearly all the rates are of silanes and germanes, and none is of Mo, W, Ru, Rh or Ir, nor of an exchange between centres, a silylation, an addition to an oxo or a transfer of O.", "In 47 random cases with a rate, most of them small, a separate search from other random starts gave one over ten times higher in 1 (2%), by 300,000 times, and over ten times lower in 2.", "DFT refines only the potential's lowest saddle for a stage, unless that fails. "], "molecules": {"Mo(CH2CHCH2)Cp(CO)2": {"spin": "singlet", "reacting_bonds": ["Mo–C 2.20 Å, order 0.59; summed over that group's 3 donor atoms, 1.98"], "charges_e": ["Mo +0.38"], "dipole_D": 3.95, "symmetry_number": 1}, "AlH3": {"spin": "singlet", "reacting_bonds": ["Al–H 1.59 Å, order 0.95"], "charges_e": ["Al +0.49"], "dipole_D": 0.0, "symmetry_number": 6}, "MoHCp(CO)2": {"spin": "singlet", "other_spins_over_it_kJ_mol": {"triplet": {"ωB97M-V": 9.6, "PW6B95-D3(BJ)": 25.3, "PBE0-D3(BJ)": 18.6, "r²SCAN-D4": 17.5}}, "reacting_bonds": ["Mo–H 1.67 Å, order 0.80"], "charges_e": ["Mo +0.36"], "dipole_D": 3.51, "symmetry_number": 1}, "AlH2(CH2CHCH2)": {"spin": "singlet", "reacting_bonds": ["Al–C 2.01 Å, order 0.87; summed over that group's 3 donor atoms, 1.56"], "charges_e": ["Al +0.39"], "dipole_D": 1.61, "symmetry_number": 1}}, "reaction_enthalpy_at_298_K_kJ_mol": {"ωB97M-V": 120.6, "PW6B95-D3(BJ)": 119.1, "PBE0-D3(BJ)": 122.7, "r²SCAN-D4": 117.5, "range": "5.2 kJ/mol, 4% of their mean size", "signs": "agree"}, "of_which_zero_point_kJ_mol": -0.3, "reaction_entropy_at_298_K_J_mol_K": 51.8, "ωB97M-V_reaction_free_energy_at_1_bar_kJ_mol": {"100 °C": 101.2, "200 °C": 95.7, "300 °C": 90.2, "400 °C": 84.7}, "paths": [{"whole_spin": "singlet", "tries": 96, "path": "The lowest found. A lower one may exist.", "stages": [{"saddle_between": "the reactants' complex and an intermediate with both the old and the new bonds, by descents on the potential, whose saddle is like this one", "imaginary_mode_cm-1": "369i", "enthalpy_over_the_free_reactants_at_298_K_kJ_mol": {"ωB97M-V": 60.9, "PW6B95-D3(BJ)": 46.9, "PBE0-D3(BJ)": 51.1, "r²SCAN-D4": 46.9, "range": "14.0 kJ/mol, 27% of their mean size", "signs": "agree"}, "of_which_zero_point_kJ_mol": 6.2, "entropy_at_298_K_J_mol_K": -152.5, "parting": ["Mo–C 2.35 Å, order 0.51; summed over that group's 3 donor atoms, 1.38", "Al–H 1.61 Å, order 0.69"], "forming": ["Mo–H 2.31 Å, order 0.21", "Al–C 2.16 Å, order 0.53; summed over that group's 3 donor atoms, 0.55"], "other_bonds_between_the_two": ["Mo–Al 3.05 Å, order 0.24"], "charge_on_the_first_reactants_atoms_e": 0.3, "structure_Å": "Mo 0.00 0.00 0.00; C -1.14 2.09 0.24; H -1.64 2.38 -0.68; H -1.77 2.05 1.13; C 0.22 2.31 0.38; H 0.66 2.45 1.37; C 1.12 2.33 -0.76; H 1.90 3.09 -0.65; H 0.64 2.37 -1.74; C -0.47 -0.55 2.33; H -0.67 0.20 3.09; C 0.76 -1.18 2.09; H 1.69 -0.97 2.61; C 0.62 -2.07 0.99; H 1.40 -2.69 0.56; C -0.76 -2.05 0.59; H -1.22 -2.67 -0.17; C -1.43 -1.09 1.41; H -2.49 -0.85 1.38; C -1.53 0.09 -1.17; O -2.45 0.08 -1.87; C 0.67 -0.57 -1.77; O 0.96 -0.96 -2.81; Al 2.83 1.09 -0.34; H 3.78 2.15 0.41; H 3.40 0.37 -1.65; H 2.17 0.14 0.78"}, {"no_saddle_in_DFT": "On the potential the free products can fall together into an intermediate with both the old and the new bonds with no barrier. ωB97X-D3(BJ) single points at 24 places on that approach, from +13 to -188 kJ/mol over those molecules in their lowest spins, rise by 4 kJ/mol, so there may be a barrier of up to about that, but a search from their top found no saddle of this reaction."}], "lowest_complexes_found": [{"what": "the products' complex", "enthalpy_over_the_free_reactants_at_298_K_kJ_mol": {"ωB97M-V": -115.7, "PW6B95-D3(BJ)": -110.0, "PBE0-D3(BJ)": -112.9, "r²SCAN-D4": -106.9, "range": "8.8 kJ/mol, 8% of their mean size", "signs": "agree"}, "entropy_at_298_K_J_mol_K": -129.8, "parting": ["Mo–C 4.05 Å, order 0.00", "Al–H 1.75 Å, order 0.44"], "forming": ["Mo–H 1.78 Å, order 0.48", "Al–C 1.97 Å, order 1.00; summed over that group's 3 donor atoms, 1.06"], "other_bonds_between_the_two": ["Mo–Al 2.63 Å, order 0.47", "Mo–H 1.78 Å, order 0.48"], "charge_on_the_first_reactants_atoms_e": 0.0}, {"what": "an intermediate with both the old and the new bonds", "enthalpy_over_the_free_reactants_at_298_K_kJ_mol": {"ωB97M-V": -46.6, "PW6B95-D3(BJ)": -51.8, "PBE0-D3(BJ)": -53.0, "r²SCAN-D4": -54.7, "range": "8.1 kJ/mol, 16% of their mean size", "signs": "agree"}, "entropy_at_298_K_J_mol_K": -150.2, "parting": ["Mo–C 2.30 Å, order 0.82; summed over that group's 3 donor atoms, 0.93", "Al–H 1.86 Å, order 0.35"], "forming": ["Mo–H 1.73 Å, order 0.58", "Al–C 2.25 Å, order 0.46; summed over that group's 3 donor atoms, 0.76"], "other_bonds_between_the_two": ["Mo–Al 2.76 Å, order 0.47"], "charge_on_the_first_reactants_atoms_e": 0.21}, {"what": "the reactants' complex", "enthalpy_over_the_free_reactants_at_298_K_kJ_mol": {"ωB97M-V": -54.6, "PW6B95-D3(BJ)": -57.8, "PBE0-D3(BJ)": -58.8, "r²SCAN-D4": -64.5, "range": "9.9 kJ/mol, 17% of their mean size", "signs": "agree"}, "entropy_at_298_K_J_mol_K": -137.1, "parting": ["Mo–C 2.20 Å, order 0.59; summed over that group's 3 donor atoms, 1.97", "Al–H 1.61 Å, order 0.94"], "forming": ["Mo–H 4.08 Å, order 0.00", "Al–C 3.93 Å, order 0.00"], "other_bonds_between_the_two": ["O–Al 2.03 Å, order 0.39"], "charge_on_the_first_reactants_atoms_e": 0.28}]}], "rates": {"°C": [100, 200, 300, 400], "log10_rate_constant_cm3_per_molecule_and_s": {"ωB97M-V": [-23.7, -21.0, -19.6, -18.6], "PW6B95-D3(BJ)": [-23.5, -20.0, -18.4, -17.5], "PBE0-D3(BJ)": [-24.0, -20.4, -18.7, -17.8], "r²SCAN-D4": [-23.2, -19.9, -18.3, -17.5], "range": [0.8, 1.1, 1.3, 1.1]}, "ωB97M-V_log10_chance_per_collision": [-14.4, -11.6, -10.3, -9.4], "ωB97M-V_limited_at_300_°C_by": "a saddle", "ωB97M-V_tunnelling_factor_at_the_highest_saddle": [1.0, 1.0, 1.0, 1.0]}, "doubts": ["Some of these results are doubtful; see the notes after them."], "notes_on_the_results": {"doubts": ["A stage of the singlet path has no saddle in DFT, and its rate takes that stage to be no bottleneck.", "At 100 °C and 1 bar a complex's free energy in ωB97M-V is 66 kJ/mol under both the free reactants' and the products'. So once collisions have cooled it the pair can be held there, and the products may come far more slowly than this rate, which counts only free reactants."]}, "run_times": ["search over shapes, conformers and spins, with the learned potential OrbMol-v2, 4 runs (4 to 23 atoms): 13 to 249 s each on 4 vCPUs (AMD EPYC, Intel Xeon).", "ωB97X-D3(BJ) relaxations and vibrations, and single points in four functionals, in PySCF, 2 runs (16 to 23 atoms): 2,942 to 6,035 s each on 8 vCPUs (AMD EPYC, Intel Xeon).", "ωB97X-D3(BJ) relaxations and vibrations, and single points in four functionals, in PySCF, 2 runs (4 to 11 atoms): 15 to 243 s each on 4 vCPUs (AMD EPYC).", "search for a reaction's path, with the learned potential OrbMol-v2 (27 atoms): 729 s on 16 vCPUs (Intel Xeon).", "ωB97X-D3(BJ) saddle search and vibrations, and single points in four functionals, in PySCF (27 atoms): 3,446 s on 16 vCPUs (AMD EPYC).", "ωB97X-D3(BJ) single points along a path, and a saddle search from its top, in PySCF (27 atoms): 6,632 s on 16 vCPUs (AMD EPYC).", "ωB97X-D3(BJ) relaxation of a complex, its vibrations, and single points in four functionals, in PySCF, 3 runs (27 atoms): 3,655 to 5,336 s each on 16 vCPUs (AMD EPYC)."]}